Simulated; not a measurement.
{"series": "Single impacts of Ar on a rearranged form of amorphous SiO₂ with F, along the normal, aimed at a point 0.1 Å from the highest Si atom", "what_changes": "the impact's energy", "about": "These values are gathered from the members' own records, and the series may have further members that aren't given here. A pair of members is compared in the methods that have both. The methods disagree on it if two put it in opposite orders, each by more than any stated margin, and it's otherwise too close to tell if one is within that margin. Signs are counted likewise. A percentage is null where the mean size is within the margin. Agreement between methods doesn't show that they're right.", "quantities": [{"quantity": "the share of its energy that the projectile takes away, in %", "methods_and_checks": ["Each value is from one trajectory of a neutral atom into a slab at rest, by Born–Oppenheimer dynamics in VASP in the functional that is named. It hasn't been checked against measurements. The periodic cells are small, which can change what leaves and the damage. Such cells were tested against much larger ones with Ar, on a learned potential. Where either cell lost an atom off its top, both lost as many in about 70%. The counts of broken bonds differed by 28% of their mean. Bonds are judged by distance."], "members": [{"member": "15 eV", "note": "In r²SCAN: The Ar is reflected, and keeps 1.71 eV (11.4% of its energy). Nothing else leaves within 310 fs. No bond is left broken or new. Its own record lists a doubt.", "r²SCAN": 11.4}, {"member": "25 eV", "note": "In r²SCAN: The Ar is reflected, and keeps 2.89 eV (11.6% of its energy). Nothing else leaves within 208 fs. Once relaxed, atoms of the slab that have moved by over 1 Å: 1 Si and 1 F (the deepest began 0.4 Å beneath the host's top). The furthest move is 7.00 Å. Bonds between its remaining atoms that are broken: 1 Si–F. New ones: 1 Si–F and 1 Si–O (1.65 to 1.81 Å).", "r²SCAN": 11.6}, {"member": "35 eV", "note": "In r²SCAN: The Ar is reflected, and keeps 3.99 eV (11.4% of its energy). Nothing else leaves within 234 fs. Once relaxed, atoms of the slab that have moved by over 1 Å: 1 Si, 1 O and 1 F (the deepest began 1.6 Å beneath the host's top). The furthest move is 7.20 Å. Bonds between its remaining atoms that are broken: 1 Si–F. New ones: 1 Si–O and 1 Si–F (1.71 to 1.80 Å).", "r²SCAN": 11.4}, {"member": "50 eV", "note": "In r²SCAN: The Ar is reflected, and keeps 5.66 eV (11.3% of its energy). Nothing else leaves within 311 fs. Once relaxed, atoms of the slab that have moved by over 1 Å: 1 Si, 3 O and 3 F (the deepest began 2.0 Å beneath the host's top). The furthest move is 8.97 Å. Bonds between its remaining atoms that are broken: 1 Si–F. New ones: 1 Si–O and 1 Si–F (1.69 to 1.73 Å).", "r²SCAN": 11.3}, {"member": "75 eV", "note": "In r²SCAN: The Ar is reflected, and keeps 7.89 eV (10.5% of its energy). Nothing else leaves within 167 fs. Loose when it was stopped, with its fate open: F (8.8 Å beneath the host's top, going down with 0.5 eV along the normal). The computing time ran out before the impact was over, so the slab wasn't relaxed. The run in r²SCAN was stopped early, at 167 fs. Its own record lists a doubt.", "r²SCAN": 10.5}]}, {"quantity": "the projectile's greatest depth beneath the host's highest atom, in Å", "methods_and_checks": ["Each value is from one trajectory of a neutral atom into a slab at rest, by Born–Oppenheimer dynamics in VASP in the functional that is named. It hasn't been checked against measurements."], "members": [{"member": "15 eV", "note": "Its own record lists a doubt.", "r²SCAN": -1.19}, {"member": "25 eV", "r²SCAN": -0.96}, {"member": "35 eV", "r²SCAN": -0.81}, {"member": "50 eV", "r²SCAN": -0.66}, {"member": "75 eV", "note": "The run in r²SCAN was stopped early, at 167 fs. Its own record lists a doubt.", "r²SCAN": -0.47}]}, {"quantity": "the greatest kinetic energy of any of the slab's atoms, in eV", "methods_and_checks": ["Each value is from one trajectory of a neutral atom into a slab at rest, by Born–Oppenheimer dynamics in VASP in the functional that is named. It hasn't been checked against measurements."], "members": [{"member": "15 eV", "note": "Its own record lists a doubt.", "r²SCAN": 6.76}, {"member": "25 eV", "r²SCAN": 10.95}, {"member": "35 eV", "r²SCAN": 14.55}, {"member": "50 eV", "r²SCAN": 18.92}, {"member": "75 eV", "note": "The run in r²SCAN was stopped early, at 167 fs. Its own record lists a doubt.", "r²SCAN": 24.15}]}, {"quantity": "the potential energy at the step with the greatest force on the projectile, in eV", "methods_and_checks": ["Single points in VASP on structures from one r²SCAN trajectory for each member, counted from the slab at rest and the projectile far away. All the methods share those structures, and what an impact leaves is partly chance, so their agreement doesn't make a jump between members a trend. No such energy has been checked against a measurement."], "members": [{"member": "15 eV", "note": "Its own record lists a doubt.", "r²SCAN": 4.57, "r²SCAN+rVV10": 4.49, "PBEsol": 4.26, "RPBE": 4.86}, {"member": "25 eV", "r²SCAN": 7.09, "r²SCAN+rVV10": 7.0, "PBEsol": 6.65, "RPBE": 7.38}, {"member": "35 eV", "r²SCAN": 9.09, "r²SCAN+rVV10": 9.01, "PBEsol": 8.56, "RPBE": 9.33}, {"member": "50 eV", "r²SCAN": 15.69, "r²SCAN+rVV10": 15.58, "PBEsol": 15.01, "RPBE": 16.12}, {"member": "75 eV", "note": "The run in r²SCAN was stopped early, at 167 fs. Its own record lists a doubt.", "r²SCAN": 23.85, "r²SCAN+rVV10": 23.73, "PBEsol": 23.02, "RPBE": 24.35}], "agreement": {"margin": 0.2, "all methods": {"on_each_member's_sign": {"agree": 5, "disagree": 0}, "on_each_pair's_order": {"agree": 10, "disagree": 0}}, "r²SCAN+rVV10 against r²SCAN": {"on_each_member's_sign": {"agree": 5, "disagree": 0}, "on_each_pair's_order": {"agree": 10, "disagree": 0}, "mean_difference": -0.096, "mean_absolute_difference_as_percent_of_the_mean_size": 0.8, "mean_absolute_difference_in_changes_between_members_as_percent_of_their_mean_size": 0.2}, "PBEsol against r²SCAN": {"on_each_member's_sign": {"agree": 5, "disagree": 0}, "on_each_pair's_order": {"agree": 10, "disagree": 0}, "mean_difference": -0.558, "mean_absolute_difference_as_percent_of_the_mean_size": 4.6, "mean_absolute_difference_in_changes_between_members_as_percent_of_their_mean_size": 2.7}, "RPBE against r²SCAN": {"on_each_member's_sign": {"agree": 5, "disagree": 0}, "on_each_pair's_order": {"agree": 10, "disagree": 0}, "mean_difference": 0.35, "mean_absolute_difference_as_percent_of_the_mean_size": 2.9, "mean_absolute_difference_in_changes_between_members_as_percent_of_their_mean_size": 1.4}}}, {"quantity": "the lasting energy of the relaxed slab and of all that left it, in eV", "methods_and_checks": ["Single points in VASP on structures from one r²SCAN trajectory for each member, counted from the slab at rest and the projectile far away. All the methods share those structures, and what an impact leaves is partly chance, so their agreement doesn't make a jump between members a trend. No such energy has been checked against a measurement. The periodic cells are small, which can change what leaves and the damage. Such cells were tested against much larger ones with Ar, on a learned potential. Where either cell lost an atom off its top, both lost as many in about 70%. The counts of broken bonds differed by 28% of their mean. Bonds are judged by distance."], "members": [{"member": "15 eV", "note": "No bond is left broken or new. Its own record lists a doubt."}, {"member": "25 eV", "r²SCAN": 3.4, "r²SCAN+rVV10": 3.35, "PBEsol": 3.05, "RPBE": 3.19}, {"member": "35 eV", "r²SCAN": 3.96, "r²SCAN+rVV10": 3.89, "PBEsol": 3.51, "RPBE": 3.66}, {"member": "50 eV", "r²SCAN": 6.25, "r²SCAN+rVV10": 6.05, "PBEsol": 5.8, "RPBE": 6.63}, {"member": "75 eV", "note": "The computing time ran out before the impact was over, so the slab wasn't relaxed. The run in r²SCAN was stopped early, at 167 fs. Its own record lists a doubt."}], "agreement": {"margin": 0.3, "all methods": {"on_each_member's_sign": {"agree": 3, "disagree": 0}, "on_each_pair's_order": {"agree": 3, "disagree": 0}}, "r²SCAN+rVV10 against r²SCAN": {"on_each_member's_sign": {"agree": 3, "disagree": 0}, "on_each_pair's_order": {"agree": 3, "disagree": 0}, "mean_difference": -0.107, "mean_absolute_difference_as_percent_of_the_mean_size": 2.4, "mean_absolute_difference_in_changes_between_members_as_percent_of_their_mean_size": 5.3}, "PBEsol against r²SCAN": {"on_each_member's_sign": {"agree": 3, "disagree": 0}, "on_each_pair's_order": {"agree": 3, "disagree": 0}, "mean_difference": -0.417, "mean_absolute_difference_as_percent_of_the_mean_size": 9.2, "mean_absolute_difference_in_changes_between_members_as_percent_of_their_mean_size": 3.5}, "RPBE against r²SCAN": {"on_each_member's_sign": {"agree": 3, "disagree": 0}, "on_each_pair's_order": {"agree": 3, "disagree": 0}, "mean_difference": -0.0433, "mean_absolute_difference_as_percent_of_the_mean_size": 6.5, "mean_absolute_difference_in_changes_between_members_as_percent_of_their_mean_size": 23.9}}}]}